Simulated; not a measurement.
{"formula": "Ra2LaPaO6", "space_group": "C2/m", "property": "orbital make-up of the electronic states", "method": {"name": "r²SCAN, with Löwdin's projections of the states", "program": "our DFT code", "known_error": "In our tests on 61 crystals, our DFT code and VASP agreed within 0.05 eV on a centre and 1 point on a share nine times in ten, but another choice of orbitals often changes a share by 10 to 60% of itself, and typically moves a centre by 0.1 eV, or by 0.3 for an early metal's d and 0.7 for a metal's p."}, "notes": ["Our DFT code projects the states on free atoms' orbitals, made orthogonal by Löwdin's method, and our own script averages over energy, so counts and shares are approximate.", "A shell's centre is the mean energy of the middle 80% of its filled states, over all its element's atoms, and its marks are the means around their 10% and 90% points. Its count includes its share of the bonds, so a formally empty shell has one too.", "What a shell has below the lowest energy that is counted, as in the 2s bands of N, O and F, is left out, so its count can be short.", "Energies are from the valence-band top, and states are counted down to −12 eV. A shell may have gaps between its marks, so its centre is a mean and needn't be a level. Weight in a distant band can pull a mark far out, and the centre too.", "In reality the 5f states of Pa are much changed by spin–orbit coupling and by correlation, which are left out, so their figures are only a rough guide.", "The shares of the highest filled and the lowest empty state are means over any states that are degenerate with them. Those within 0.3 eV can differ, since a flatter band nearby can outweigh that state.", "The rest of the states lies in shells that aren't named, such as most elements' outer s, or in no orbital, as between the atoms. Most metals' empty p shells aren't projected on, so their neighbours' counts and shares take in part of that weight.", "The empty d shell of Ra is projected on for the shares, and not for the counts.", "The d shells of Ra, La and Pa are wide enough to take in part of the neighbours' states, so their weight in the filled states can be too high.", "The f shell of La is empty in the free atom, so its count is mixed in from other states, and its weight in the filled states depends much on the projection.", "The remaining notes are on the crystal's structure and ground state.", "Nearly all the compounds of Ra from which the hull is built are copies of like elements' compounds, so a missing competing phase is likelier than usual.", "Few compounds of Pa have been made, so a missing competing phase is likelier than usual.", "Where empty 5f levels set the gap, that in r²SCAN can be far narrower than a hybrid functional's, and we haven't tested it against measurement.", "With spin–orbit coupling a gap in r²SCAN is usually too narrow, so it needn't be nearer the real one than the gap without."], "values": {"filled_shells": {"La 5d": {"electrons_per_atom": 1.3, "centre_eV": -2.2, "lower_mark_eV": -5.0, "upper_mark_eV": -0.9}, "La 4f": {"electrons_per_atom": 0.3, "centre_eV": -1.21, "lower_mark_eV": -2.5, "upper_mark_eV": -0.3}, "Pa 6d": {"electrons_per_atom": 1.8, "centre_eV": -2.58, "lower_mark_eV": -5.1, "upper_mark_eV": -2.0}, "Pa 5f": {"electrons_per_atom": 1.5, "centre_eV": -1.42, "lower_mark_eV": -2.1, "upper_mark_eV": -0.4}, "O 2p": {"electrons_per_atom": 4.9, "centre_eV": -1.58, "lower_mark_eV": -2.8, "upper_mark_eV": -0.5}}, "shares_within_0.3_eV_of_the_valence_band_top_percent": {"O 2p": 78, "Pa 5f": 7, "La 4f": 2, "Ra 6d": 2, "La 5d": 1, "the rest": 10}, "shares_within_0.3_eV_of_the_conduction_band_bottom_percent": {"Pa 5f": 96, "Ra 6d": 2, "the rest": 1}, "shares_of_the_highest_filled_state_percent": {"O 2p": 81, "Pa 5f": 4, "Ra 6d": 1, "La 4f": 1, "the rest": 12}, "shares_of_the_lowest_empty_state_percent": {"Pa 5f": 94, "Ra 6d": 3, "La 5d": 1, "the rest": 2}}, "structure": {"cell": {"a": 11.041, "b": 6.377, "c": 6.445, "beta": 125.39}, "sites": [["Ra", "4i", 0.2491, 0, 0.7407], ["La", "2a", 0, 0, 0], ["Pa", "2d", 0, 0.5, 0.5], ["O", "4i", 0.2636, 0, 0.186], ["O", "8j", 0.0437, 0.2604, 0.3074]], "relaxed_in": "r²SCAN", "starting_structure": "a guess, made by putting other elements into a known structure and scaling its cell"}, "ground_state": {"method": "r²SCAN", "program": "our DFT code", "energy_above_hull_meV_per_atom": 0, "magnetic_order": "none"}, "run_times": {"this_property": ["Our DFT code, r²SCAN single point with density of states, 2 runs (10 atoms, 6×6×6 k-mesh, 12×12×12 k-mesh for the density of states): 32 to 34 s each on 16 vCPUs (AMD EPYC).", "Of these, the runs added for the analysis of the shells (methods run: r²SCAN) used 9.1 vCPU-minutes.", "Of these, the runs added for the analysis of the band edges (methods run: r²SCAN) used 8.5 vCPU-minutes.", "A calculation may also rest on runs that weren't added for it."]}}